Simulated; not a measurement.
{"formula": "Mg3PdO2(BO3)2", "space_group": "C2/m", "property": "lattice thermal conductivity", "of": {"temperature_K": 600}, "method": {"name": "the phonons' Boltzmann equation with three-phonon, four-phonon and isotope scattering, and wave-like tunnelling between branches, on forces from r²SCAN", "program": "The DFT code, phono3py 4.13 and FourPhonon 1.3, with our own scripts for the force constants", "known_error": "In our test of r²SCAN near 300 K on 44 crystals that are bonded in three dimensions, it lay typically 13% above single crystals' measured values and 50% above polycrystals', and one in ten was off by a factor of 2."}, "notes": ["The conductivity is a mean over directions, for the perfect lattice as it is at 0 K, whether or not that survives to this temperature.", "The force constants were fitted to the forces in 100 randomly displaced supercells, with Born charges found by perturbation theory with r²SCAN.", "The strongest bonds set the cubic forces' share, which says little of a loosely held atom.", "The carriers' medians are weighted by the heat that each mode carries, and that of the free path needn't be the product of the other two. These medians follow whichever modes still carry the heat, so more scattering can raise them.", "The carriers' speed along a direction is only its part that way, and the figures that name no direction are of the mean.", "Branches are counted from the lowest at each wavevector.", "The phonons' mesh has 546 wavevectors, and a listed mode's share of the heat is that of all its equivalent wavevectors together. The modes nearest Γ also stand for the longer waves that the mesh misses, so their shares, and those of the lowest frequencies, depend on the mesh.", "Tunnelling between branches is in the conductivity, and is left out of the shares of the heat and of the medians.", "The crystal is taken as perfectly ordered, and any mixing of its elements on one kind of site, as in a solid solution, would usually lower the conductivity, and greatly if their masses differ widely.", "An element's sites are numbered in the order in which the structure lists them.", "Wavevectors q are in the reciprocal axes of the conventional cell.", "The remaining notes are on the crystal's structure and ground state.", "In our tests on compounds of Rh, Ir, Pd, Pt or Au with oxygen or a halogen, the gap in r²SCAN was typically 30 to 50% narrower than HSE06's, which may itself be too wide."], "structure": {"cell": {"a": 16.832, "b": 3.09, "c": 5.203, "beta": 90.39}, "sites": [["Mg", "2a", 0, 0, 0], ["Mg", "4i", 0.1847, 0, 0.3356], ["Pd", "2d", 0, 0.5, 0.5], ["B", "4i", 0.3508, 0, 0.1585], ["O", "4i", 0.0591, 0, 0.3428], ["O", "4i", 0.3086, 0, 0.3801], ["O", "4i", 0.3227, 0, 0.9169], ["O", "4i", 0.4362, 0, 0.1715]], "relaxed_in": "r²SCAN", "starting_structure": "a guess, made by putting other elements into another crystal's structure, and relaxing or resizing it with learned potentials"}, "values": {"conductivity_W_per_m_K": 11, "conductivity_by_axis_W_per_m_K": {"a": 5.8, "b": 17, "c": 11}, "isotopically_pure_conductivity_W_per_m_K": 11, "conductivity_in_100_nm_grains_W_per_m_K": 8.5, "conductivity_by_axis_within_one_100_nm_grain_W_per_m_K": {"a": 3.8, "b": 14, "c": 7.9}, "frequency_below_which_heat_is_carried_in_100_nm_grains_cm-1": {"50%": 147, "90%": 306}, "percent_of_heat_by_the_lowest_three_branches_in_100_nm_grains": 59, "lattice_thermal_diffusivity_mm2_per_s": 3.0, "isochoric_heat_capacity_MJ_per_m3_K": 3.7, "heat_carriers": {"median_free_path_nm": 19, "median_speed_km_per_s": 4.0, "median_lifetime_ps": 4.6, "percent_of_heat_capacity_that_carries_half_the_heat": 1.8}, "heat_carriers_along_the_best_direction": {"median_speed_km_per_s": 3.3, "median_lifetime_ps": 3.9, "percent_of_heat_capacity_that_carries_half_the_heat": 2.0}, "heat_carriers_along_the_worst_direction": {"median_speed_km_per_s": 3.2, "median_lifetime_ps": 8.8, "percent_of_heat_capacity_that_carries_half_the_heat": 0.19}, "frequency_below_which_heat_is_carried_cm-1": {"50%": 124, "90%": 272}, "percent_of_heat_by_frequency_cm-1": {"0 to 50": 12, "50 to 100": 28, "100 to 150": 21, "150 to 200": 17, "200 to 250": 10, "250 to 300": 4, "300 to 350": 3, "350 to 400": 1, "over 400": 4}, "percent_of_heat_by_branch": {"1": 24, "2": 24, "3": 19, "4": 8, "5": 3, "6": 4, "7 to 42": 17}, "modes_that_carry_the_most_heat": [{"branch": 2, "at": "q = (1/3, 0, 0)", "equivalent_wavevectors": 2, "frequency_cm-1": 33, "speed_km_per_s": 5.0, "lifetime_ps": 61, "percent_of_heat": 2.2}, {"branch": 2, "at": "q = (0, 0, 1/7)", "equivalent_wavevectors": 2, "frequency_cm-1": 47, "speed_km_per_s": 5.2, "lifetime_ps": 31, "percent_of_heat": 2.0}, {"branch": 1, "at": "q = (0, 1/13, 1/7)", "equivalent_wavevectors": 4, "frequency_cm-1": 53, "speed_km_per_s": 4.5, "lifetime_ps": 26, "percent_of_heat": 1.9}, {"branch": 1, "at": "q = (1/3, 0, 0)", "equivalent_wavevectors": 2, "frequency_cm-1": 22, "speed_km_per_s": 3.3, "lifetime_ps": 120, "percent_of_heat": 1.9}, {"branch": 3, "at": "q = (1/3, 1/13, 0)", "equivalent_wavevectors": 4, "frequency_cm-1": 76, "speed_km_per_s": 6.9, "lifetime_ps": 10, "percent_of_heat": 1.6}, {"branch": 3, "at": "q = (0, 1/13, 0)", "equivalent_wavevectors": 2, "frequency_cm-1": 66, "speed_km_per_s": 7.8, "lifetime_ps": 12, "percent_of_heat": 1.5}, {"branch": 1, "at": "q = (1/3, 1/13, 0)", "equivalent_wavevectors": 4, "frequency_cm-1": 44, "speed_km_per_s": 4.6, "lifetime_ps": 21, "percent_of_heat": 1.5}, {"branch": 2, "at": "q = (0, 1/13, 1/7)", "equivalent_wavevectors": 4, "frequency_cm-1": 62, "speed_km_per_s": 4.9, "lifetime_ps": 17, "percent_of_heat": 1.5}], "heat_capacity_weighted_anharmonic_linewidth_percent_of_frequency": 2.0, "cubic_forces_at_classical_thermal_displacements_percent_of_harmonic": 18, "four_phonon_percent_of_heat_carrying_phonons_scattering": 11, "tunnelling_percent_of_conductivity": 5}, "ground_state": {"method": "r²SCAN", "program": "dft", "energy_above_hull_meV_per_atom": 0, "magnetic_order": "none"}, "notes_on_the_results": {"notes": ["The conductivity would be 13% higher without four-phonon scattering, and 1% lower in the relaxation-time approximation.", "Our own correction for the longest sound waves, which phono3py's mesh samples poorly, gives 10% of the conductivity.", "The grains' walls are taken to scatter every phonon. The conductivity in grains includes 0.59 W/(m K) of tunnelling, which was calculated again with the walls' scattering added to the modes' widths. The values by axis within one grain include tunnelling.", "Tunnelling isn't calculated again for the mean values without four-phonon scattering and with one isotope of each element, but is held at 0.59 W/(m K).", "By the fitted force constants, the lowest optical mode at Γ is 97 cm⁻¹, moving the atoms mostly along b, with 44% of its kinetic energy on O (17% on O3 and 14% on O2), 32% on Mg (26% on Mg2) and 22% on Pd; and the lowest mode of the waves that double the cell, at the zone-boundary point q = (1, 0, 0), is 52 cm⁻¹, moving the atoms mostly along b, with 51% of its kinetic energy on Pd, 32% on O (17% on O4 and 13% on O1) and 15% on Mg (13% on Mg1). A mode can be low because its atoms are heavy, so these shares needn't show which atom is held most loosely.", "A separate calculation of its harmonic spectrum, by frozen waves, found no imaginary mode at its own wavevectors."]}, "run_times": {"this_property": ["Drawing of randomly displaced supercells: 2 s on 4 vCPUs (AMD EPYC).", "r²SCAN single point, 86 runs: from 8 s (70 atoms, 2×2×2 k-mesh) to 20 s (70 atoms, 3×3×3 k-mesh) on 16 vCPUs (AMD EPYC), summing to 15 min.", "r²SCAN single point, 18 runs (42 atoms): from 9 s to 18 s (both of those: 12 k-points) on 4 vCPUs (AMD EPYC), summing to 4.0 min.", "r²SCAN DFPT permittivity and Born charges with their ground state (14 atoms, 135 k-points, further k-points of its own for the field's response): 13 s on 16 vCPUs (AMD EPYC).", "phono3py and FourPhonon, phonon Boltzmann transport with three-phonon scattering and randomly sampled four-phonon processes, after a fit of force constants to given forces (14 atoms, 546 three-phonon q-points): 7.9 min on 16 vCPUs (AMD EPYC).", "Together these used 6.4 vCPU-hours."]}}